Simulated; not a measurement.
{"material": "F-43m ZnSe(110) on Pn-3m Ag₂O(110)", "family": "junctions of semiconductors and insulators", "design": {"substrate": "Ag2O", "film": "ZnSe", "fit": 1}, "method": "One abrupt interface between two stoichiometric slabs in vacuum, at 0 K, with the film strained to the substrate. Indices are on the axes of each space group's standard setting. Each crystal was relaxed beforehand in r²SCAN+rVV10 in VASP. The learned potential PET-MAD ranked its faces and endings, and with D3 chose the arrangement, and but for magnetic metals and some other magnets set the film's thinning and inner displacements and each slab's far face, which DFT holds as they are. r²SCAN+rVV10 in our DFT code (PAW, 480 eV, dipole correction) relaxed up to 6 Å on each side of the interface, and the same atoms of each slab alone, for up to three pairs of endings. The values are those of the pair with the highest work of separation less the cost of its two cuts, which is the potential's less what the bare slabs gain in DFT. Band edges are those of the unstrained bulk crystals in HSE06, plus any spin–orbit shift from r²SCAN in VASP, lined up by the atoms' potentials in each slab's middle, and followed to the interface along any field there.", "check_against_measurements": {"summary": "The valence offsets were compared with published measurements on 103 pairs, whatever face was measured, and the conduction offsets on 40, many of them derived from measured gaps. They were 0.91 and 0.93 eV off (root mean square). Half of the valence offsets were within 0.38 eV, but 19 missed by over 1 eV, and the worst by 3.9 eV. Sorted afterwards, those with a face that is said to be made neutral by a partly filled plane, or with a warning of a field, did no better than predicting no change, and those with a gap of over 6 eV were about 1.2 eV off. The work and the dipole are unchecked. About a fifth of the library was added after this comparison: most of its magnets, ordered alloys and semimetals, every crystal of over 24 atoms, and those with Pr, Nd or a noble gas.", "properties": {"valence offset": {"bar": "missed, with a mean error in a change of 0.92 eV, against a bar of 0.35 and 1.76 for predicting no change", "least_change_taken_as_resolved": "0.95 eV"}, "conduction offset": {"bar": "missed, with a mean error in a change of 0.70 eV, against a bar of 0.35 and 1.42 for predicting no change", "least_change_taken_as_resolved": "0.95 eV"}}}, "known_limit": "Our DFT code often warns that a k-mesh, which is shifted off Γ, lacks the crystal's symmetry. For 107 bulk crystals with that warning, the HSE06 gaps were within 0.1 eV of VASP's. Its effect on the slabs is untested.", "warnings": ["Nothing tests how far the two crystals would react in time, or whether this interface could be grown. Other faces, endings or oxygen contents can give very different values."], "caution": "Some of these results are doubtful; see the notes after them.", "substrate": {"formula": "Ag2O", "space_group": "Pn-3m", "lattice_lengths_A": [4.729, 4.729, 4.729], "face": "(110)", "cells_in_the_ending": 1, "outer_planes_before_relaxing": "Ag, Ag₂O₂ at 1.7 Å (the cut goes through a plane of Ag₂, and leaves it partly filled, with Ag)", "on_the_relaxed_bare_face": "each element's outermost atom lies at a depth of 0.0 Å for Ag and 0.3 Å for O", "hse06_gap_eV": 1.03, "r2scan_rvv10_gap_without_spin_orbit_coupling_eV": 0.24, "spin_orbit_coupling_included": true, "bare_ionisation_energy_eV": 5.52, "bare_electron_affinity_eV": 4.49}, "film": {"formula": "ZnSe", "space_group": "F-43m", "lattice_lengths_A": [5.645, 5.645, 5.645], "face": "(110)", "cells_in_the_ending": 1, "outer_planes_before_relaxing": "ZnSe, ZnSe at 2.0 Å", "on_the_relaxed_bare_face": "each element's outermost atom lies at a depth of 0.0 Å for Se and 0.7 Å for Zn", "note": "The lattice lengths are the unstrained crystal's, and the bare levels the strained film's.", "hse06_gap_eV": 2.34, "r2scan_rvv10_gap_without_spin_orbit_coupling_eV": 1.87, "spin_orbit_coupling_included": true, "bare_ionisation_energy_eV": 6.15, "bare_electron_affinity_eV": 3.81}, "fit": "3 cells of ZnSe(110) on 2 of Ag₂O(110), with [1-1-2] along [1-10], in 63.2 Å² and 144 atoms; the film is strained by −3.3% and −3.3% in the plane and +2.6% along its normal", "values": {"valence_offset_eV": 0.23, "conduction_offset_eV": 1.55, "work_of_separation_J_per_m2": 1.08, "shortest_distance_across_A": 1.92, "interface_dipole_eV": 0.87, "alignment": "staggered (type II), with the lower conduction edge in Ag₂O and the higher valence edge in ZnSe"}, "standard_errors": {}, "definitions": {"valence_offset_eV": "The film's valence edge less the substrate's.", "conduction_offset_eV": "The film's conduction edge less the substrate's.", "work_of_separation_J_per_m2": "The energy to part the interface into two relaxed slabs, with the film still strained.", "shortest_distance_across_A": "The shortest distance between an atom of the substrate and one of the film.", "interface_dipole_eV": "How far joining raises the film's levels against the substrate's, from where a common vacuum level puts them."}, "search": ["the learned potential PET-MAD, with D3's dispersion, relaxed 32 placings, and has a work of separation of 1.11 J/m² for this one", "Ag₂O ends, before relaxing and in one cell of its face, in Ag, Ag₂O₂ at 1.7 Å (the cut goes through a plane of Ag₂, and leaves it partly filled, with Ag)", "ZnSe ends, before relaxing and in one cell of its face, in ZnSe, ZnSe at 2.0 Å"], "other_endings": [], "bonding": "shortest distance across 1.92 Å (Zn–O, the film's atom first); contacts within 1.17 times their covalent radii and 0.7 Å of both atoms' shortest: Zn–O 4.7 per nm² at 1.92–1.96 Å, Se–Ag 7.9 per nm² at 2.53–2.92 Å", "structure": {"cell_A": [[0.0, 6.687, 0.0], [-9.457, 0.0, 0.0], [0.0, 0.0, 56.0]], "symbols": "Ag Ag Ag O O Ag Ag Ag Ag O O Ag Ag Ag Ag O O Ag Ag Ag Ag O O Ag Ag Ag Ag O O Ag Ag Ag Ag O O Ag Ag Ag Ag O O Ag Ag Ag Ag O O Ag Ag Ag Ag O O Ag Ag Ag Ag O O Ag Ag Ag Ag O O Ag Ag Ag Ag O O Ag Ag Ag Ag O O Ag Ag Ag Ag O O Ag Zn Se Zn Se Zn Se Zn Se Zn Se Zn Se Zn Se Zn Se Zn Se Zn Se Zn Se Zn Se Zn Se Zn Se Zn Se Zn Se Zn Se Zn Se Zn Se Zn Se Zn Se Zn Se Zn Se Zn Se Zn Se Zn Se Zn Se Zn Se Zn Se Zn Se", "substrate_atoms": 84, "positions_from_the_learned_potential_A": [[-2.58, 0.01, 7.18], [-0.88, 1.83, 8.13], [-0.87, 4.88, 8.12], [-4.64, 0.02, 7.85], [-2.2, 3.36, 7.94], [-3.38, 3.36, 9.6], [-3.72, 0.01, 9.76], [-1.14, 5.02, 11.31], [-1.14, 1.69, 11.3], [-4.64, 3.36, 11.25], [-2.35, 0.01, 11.33], [-3.55, 0.0, 12.98], [-3.55, 3.34, 12.98], [-1.18, 1.67, 14.66], [-1.18, 5.02, 14.66], [-4.73, 0.0, 14.66], [-2.36, 3.34, 14.66], [-3.55, 3.34, 16.33], [-3.55, 0.0, 16.33], [-1.18, 5.02, 18.0], [-1.18, 1.67, 18.0], [-4.73, 3.34, 18.0], [-2.36, 0.0, 18.0], [-3.55, 0.0, 19.67], [-3.55, 3.34, 19.67], [-1.18, 1.67, 21.34], [-1.18, 5.02, 21.34], [-4.73, 0.0, 21.34], [-2.36, 3.34, 21.34], [-3.55, 3.34, 23.01], [-3.55, 0.0, 23.01], [-1.19, 5.05, 24.56], [-1.11, 1.67, 24.54], [-4.5, 3.29, 24.87], [-2.44, 0.03, 24.71], [-3.58, 0.04, 26.5], [-2.85, 3.16, 26.22], [-1.2, 2.16, 28.05], [-1.2, 5.25, 27.42], [-4.73, 6.58, 28.26], [-1.8, 3.92, 28.94], [-3.98, 4.45, 28.5], [-7.31, 0.01, 7.18], [-5.61, 1.83, 8.13], [-5.6, 4.88, 8.12], [-9.36, 0.02, 7.85], [-6.93, 3.36, 7.94], [-8.11, 3.36, 9.6], [-8.45, 0.01, 9.76], [-5.87, 5.02, 11.31], [-5.86, 1.69, 11.3], [-9.37, 3.36, 11.25], [-7.08, 0.01, 11.33], [-8.28, 0.0, 12.98], [-8.28, 3.34, 12.98], [-5.91, 1.67, 14.66], [-5.91, 5.02, 14.66], [0.0, 0.0, 14.66], [-7.09, 3.34, 14.66], [-8.28, 3.34, 16.33], [-8.28, 0.0, 16.33], [-5.91, 5.02, 18.0], [-5.91, 1.67, 18.0], [0.0, 3.34, 18.0], [-7.09, 0.0, 18.0], [-8.28, 0.0, 19.67], [-8.28, 3.34, 19.67], [-5.91, 1.67, 21.34], [-5.91, 5.02, 21.34], [0.0, 0.0, 21.34], [-7.09, 3.34, 21.34], [-8.28, 3.34, 23.01], [-8.28, 0.0, 23.01], [-5.73, 4.93, 24.82], [-5.67, 1.62, 24.62], [-9.37, 3.42, 24.74], [-6.85, 6.62, 24.53], [-8.37, 0.14, 25.89], [-8.3, 3.18, 26.56], [-5.38, 2.14, 27.43], [-6.55, 5.19, 27.68], [-0.62, 0.52, 26.92], [-7.48, 2.3, 28.26], [-8.39, 0.34, 28.75], [-7.0, 6.36, 48.15], [-7.91, 1.74, 48.82], [-7.26, 2.66, 46.67], [-8.0, 4.95, 46.53], [-7.23, 6.03, 44.49], [-4.83, 6.09, 44.55], [-7.24, 2.68, 42.48], [-8.0, 4.96, 42.48], [-7.24, 6.02, 40.43], [-4.84, 6.07, 40.43], [-7.24, 2.68, 38.38], [-8.0, 4.96, 38.38], [-7.24, 6.02, 36.33], [-4.84, 6.07, 36.33], [-7.26, 2.68, 34.25], [-7.97, 4.98, 34.28], [-7.21, 6.07, 32.23], [-4.81, 6.09, 32.14], [-7.21, 2.73, 30.11], [-8.0, 5.0, 30.21], [-0.7, 1.91, 48.15], [-1.61, 3.96, 48.82], [-0.95, 4.89, 46.67], [-1.69, 0.49, 46.53], [-0.93, 1.58, 44.49], [-7.98, 1.63, 44.55], [-0.94, 4.91, 42.48], [-1.69, 0.5, 42.48], [-0.94, 1.56, 40.43], [-8.0, 1.61, 40.43], [-0.94, 4.91, 38.38], [-1.69, 0.5, 38.38], [-0.94, 1.56, 36.33], [-8.0, 1.61, 36.33], [-0.9, 4.91, 34.32], [-1.7, 0.47, 34.33], [-0.97, 1.49, 32.26], [-8.02, 1.66, 32.18], [-0.97, 4.84, 30.4], [-1.65, 0.47, 30.22], [-3.85, 4.14, 48.15], [-4.76, 6.19, 48.82], [-4.1, 0.43, 46.67], [-4.85, 2.72, 46.53], [-4.08, 3.81, 44.49], [-1.68, 3.86, 44.55], [-4.09, 0.45, 42.48], [-4.84, 2.73, 42.48], [-4.09, 3.79, 40.43], [-1.69, 3.84, 40.43], [-4.09, 0.45, 38.38], [-4.84, 2.73, 38.38], [-4.09, 3.79, 36.33], [-1.69, 3.84, 36.33], [-4.11, 0.43, 34.24], [-4.87, 2.71, 34.31], [-4.1, 3.8, 32.28], [-1.71, 3.77, 32.39], [-4.06, 0.44, 30.0], [-4.81, 2.73, 30.23]], "relaxed_positions_A": [[-2.58, 0.01, 7.18], [-0.88, 1.83, 8.13], [-0.87, 4.88, 8.12], [-4.64, 0.02, 7.85], [-2.2, 3.36, 7.94], [-3.38, 3.36, 9.6], [-3.72, 0.01, 9.76], [-1.14, 5.02, 11.31], [-1.14, 1.69, 11.3], [-4.64, 3.36, 11.25], [-2.35, 0.01, 11.33], [-3.55, 0.0, 12.98], [-3.55, 3.34, 12.98], [-1.18, 1.67, 14.66], [-1.18, 5.02, 14.66], [-4.73, 0.0, 14.66], [-2.36, 3.34, 14.66], [-3.55, 3.34, 16.33], [-3.55, 0.0, 16.33], [-1.18, 5.02, 18.0], [-1.18, 1.67, 18.0], [-4.73, 3.34, 18.0], [-2.36, 0.0, 18.0], [-3.55, 0.0, 19.67], [-3.55, 3.34, 19.67], [-1.18, 1.67, 21.34], [-1.18, 5.02, 21.34], [-4.73, 0.0, 21.34], [-2.36, 3.34, 21.34], [-3.55, 3.34, 23.01], [-3.55, 0.0, 23.01], [-1.19, 5.08, 24.58], [-1.13, 1.69, 24.58], [-4.49, 3.34, 24.87], [-2.45, 0.05, 24.71], [-3.55, 0.03, 26.5], [-2.84, 3.23, 26.26], [-1.15, 2.16, 28.0], [-1.14, 5.28, 27.48], [-4.73, 6.57, 28.24], [-1.78, 3.88, 28.92], [-3.99, 4.47, 28.56], [-7.31, 0.01, 7.18], [-5.61, 1.83, 8.13], [-5.6, 4.88, 8.12], [-9.36, 0.02, 7.85], [-6.93, 3.36, 7.94], [-8.11, 3.36, 9.6], [-8.45, 0.01, 9.76], [-5.87, 5.02, 11.31], [-5.86, 1.69, 11.3], [-9.37, 3.36, 11.25], [-7.08, 0.01, 11.33], [-8.28, 0.0, 12.98], [-8.28, 3.34, 12.98], [-5.91, 1.67, 14.66], [-5.91, 5.02, 14.66], [0.0, 0.0, 14.66], [-7.09, 3.34, 14.66], [-8.28, 3.34, 16.33], [-8.28, 0.0, 16.33], [-5.91, 5.02, 18.0], [-5.91, 1.67, 18.0], [0.0, 3.34, 18.0], [-7.09, 0.0, 18.0], [-8.28, 0.0, 19.67], [-8.28, 3.34, 19.67], [-5.91, 1.67, 21.34], [-5.91, 5.02, 21.34], [0.0, 0.0, 21.34], [-7.09, 3.34, 21.34], [-8.28, 3.34, 23.01], [-8.28, 0.0, 23.01], [-5.74, 4.95, 24.82], [-5.65, 1.66, 24.65], [-9.37, 3.43, 24.73], [-6.79, 6.66, 24.48], [-8.3, 0.15, 25.86], [-8.28, 3.18, 26.53], [-5.31, 2.14, 27.44], [-6.56, 5.16, 27.65], [-0.58, 0.51, 26.85], [-7.44, 2.3, 28.22], [-8.34, 0.34, 28.73], [-7.0, 6.36, 48.15], [-7.91, 1.73, 48.82], [-7.26, 2.65, 46.68], [-8.0, 4.95, 46.53], [-7.23, 6.03, 44.5], [-4.83, 6.08, 44.56], [-7.24, 2.67, 42.49], [-8.0, 4.95, 42.49], [-7.24, 6.01, 40.44], [-4.84, 6.06, 40.44], [-7.24, 2.67, 38.39], [-8.0, 4.95, 38.39], [-7.24, 6.01, 36.34], [-4.84, 6.06, 36.34], [-7.28, 2.67, 34.26], [-7.97, 4.98, 34.28], [-7.21, 6.07, 32.24], [-4.81, 6.1, 32.14], [-7.21, 2.73, 30.08], [-7.99, 5.01, 30.2], [-0.7, 1.9, 48.15], [-1.61, 3.96, 48.82], [-0.95, 4.88, 46.68], [-1.69, 0.49, 46.53], [-0.92, 1.57, 44.5], [-7.98, 1.63, 44.56], [-0.94, 4.9, 42.49], [-1.69, 0.49, 42.49], [-0.94, 1.56, 40.44], [-8.0, 1.61, 40.44], [-0.94, 4.9, 38.39], [-1.69, 0.49, 38.39], [-0.94, 1.56, 36.34], [-8.0, 1.61, 36.34], [-0.91, 4.9, 34.33], [-1.7, 0.47, 34.32], [-0.97, 1.47, 32.25], [-8.01, 1.66, 32.16], [-0.95, 4.8, 30.39], [-1.63, 0.44, 30.18], [-3.85, 4.13, 48.15], [-4.76, 6.19, 48.82], [-4.1, 0.42, 46.68], [-4.85, 2.72, 46.53], [-4.08, 3.8, 44.5], [-1.67, 3.85, 44.56], [-4.09, 0.44, 42.49], [-4.84, 2.72, 42.49], [-4.09, 3.79, 40.44], [-1.69, 3.83, 40.44], [-4.09, 0.44, 38.39], [-4.84, 2.72, 38.39], [-4.09, 3.79, 36.34], [-1.69, 3.83, 36.34], [-4.1, 0.42, 34.25], [-4.87, 2.7, 34.3], [-4.1, 3.81, 32.3], [-1.71, 3.75, 32.39], [-4.03, 0.42, 29.99], [-4.8, 2.71, 30.22]], "largest_force_eV_per_A": 0.018}, "notes_on_the_results": {"warnings": ["Ag₂O's bare levels, and so the dipole, are those of its partly filled plane, and may be far from a real surface's. So may the line-up, where the crystals hardly bond.", "The joined cell has rearranged, moving an atom of Ag in Ag₂O by 2.5 Å, and another search could end elsewhere.", "The crystals have begun to react or mix, and the values include that. These atoms have lost at least half of their shortest bonds to their own crystal, and are bonded to the other: 1 Ag of Ag₂O (from O to Se).", "Alone, the slab of Ag₂O has rearranged, moving an atom of Ag by 2.1 Å. Its bare levels are that slab's, and the work is measured against it."]}, "run_times": ["structure search with the learned potential PET-MAD and D3 (144 atoms): 222 s on 16 vCPUs (Intel Xeon).", "r²SCAN+rVV10 potentials and edges of a bulk crystal in our DFT code, 2 runs (2 to 6 atoms): 4 to 5 s each on 16 vCPUs (AMD EPYC, Intel Xeon).", "HSE06 band edges of a bulk crystal in our DFT code, 2 runs (2 to 6 atoms): 6 s each on 16 vCPUs (AMD EPYC).", "r²SCAN+rVV10 relaxation of a slab in our DFT code, 3 runs (60 to 144 atoms): 34 to 655 s each on 16 vCPUs (AMD EPYC).", "r²SCAN+rVV10 single point of a slab in our DFT code, 3 runs (60 to 144 atoms): 49 to 206 s each on 16 vCPUs (AMD EPYC, Intel Xeon)."]}